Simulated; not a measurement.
{"formula": "SrRu2C2", "space_group": "Fddd", "property": "Bader charges", "method": {"name": "r²SCAN, with Bader's analysis of the density", "program": "our DFT code", "known_error": "In our tests on over 100 crystals, our DFT code's and VASP's mean charges of an element differed by 0.01 e in the median, and by about 0.3 e at most, in perchlorates, where our DFT code's match a calculation with all the electrons."}, "notes": ["A Bader charge is not an oxidation state: in a salt it's usually smaller, and in an alloy it also counts how the atoms share the space.", "Our own script averages the atoms' charges, and gives any maximum of the density on a bond between two like atoms of a non-metal or metalloid to those atoms.", "Electrons between the atoms, as in an electride, count as an atom's unless the density has a maximum there."], "values": {"mean_charges_e": {"Sr": 1.37, "Ru": 0.31, "C": -0.99}, "mean_basin_volumes_Å3": {"Sr": 16.6, "Ru": 15.5, "C": 11.3}}, "structure": {"origin_choice": 2, "cell": {"a": 6.152, "b": 9.137, "c": 10}, "sites": [["Sr", "8a", 0.125, 0.125, 0.125], ["Ru", "16g", 0.125, 0.125, 0.4912], ["C", "16f", 0.125, 0.4488, 0.125]], "relaxed_in": "r²SCAN", "starting_structure": "a guess, made by putting other elements into a structure that a learned potential had relaxed, and scaling its cell"}, "ground_state": {"method": "r²SCAN", "program": "our DFT code", "energy_above_hull_meV_per_atom": 18, "magnetic_order": "none"}, "run_times": {"this_property": ["Our DFT code, r²SCAN single point with Bader charges (10 atoms, 9×9×9 k-mesh): 25 s on 4 vCPUs (AMD EPYC)."]}}